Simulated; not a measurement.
{"formula": "Y3PdZn3Si2", "space_group": "P-62m", "property": "plasma frequency and Fermi velocity", "method": {"name": "r²SCAN", "program": "The DFT code and BoltzTraP2 26.3.1", "known_error": "In our tests on 28 metals, its plasma frequencies missed the measured ones by 13% in the median and were mostly too high, most of all in the magnets Fe and FeSn, at 1.7 and 2.6 times the measured."}, "notes": ["BoltzTraP2 interpolated the bands from 126 irreducible k-points. The sums over the Fermi surface are at 300 K, without spin–orbit coupling. The plasma frequency is Drude's, unscreened. All electrons are taken to have one mean free path λ, which isn't calculated. Correlations that make electrons heavier are left out."], "values": {"plasma_frequency_eV": 2.79, "rms_fermi_velocity_1e5_m_per_s": 3.57, "resistivity_times_mean_free_path_1e-16_ohm_m2": 25.7, "lowest_plasma_frequency_eV": 2.56, "highest_plasma_frequency_eV": 3.2, "resistivity_times_mean_free_path_along_best_axis_1e-16_ohm_m2": 20.3, "resistivity_times_mean_free_path_along_worst_axis_1e-16_ohm_m2": 29.6}, "structure": {"cell": {"a": 6.874, "c": 4.22}, "sites": [["Y", "3f", 0.4151, 0, 0], ["Pd", "1a", 0, 0, 0], ["Zn", "3g", 0.7587, 0, 0.5], ["Si", "2d", "1/3", "2/3", 0.5]], "relaxed_in": "r²SCAN", "starting_structure": "a guess, made by putting other elements into another crystal's structure, and relaxing or resizing it with learned potentials"}, "ground_state": {"method": "r²SCAN", "program": "dft", "energy_above_hull_meV_per_atom": 0, "magnetic_order": "none"}, "notes_on_the_results": {"notes": ["The plasma frequency is 2.56 eV in the ab plane and 3.20 along c, with a root mean square of 2.79. On their own k-mesh, these sums have 0.45 states per eV and atom at the Fermi level.", "The resistivity times λ is 29.6 × 10⁻¹⁶ Ω m² in the ab plane and 20.3 along c, with a harmonic mean of 25.7."]}, "run_times": {"this_property": ["r²SCAN single point with band energies (9 atoms, 360 k-points, bands at 48 k-points): 18 s on 4 vCPUs (AMD EPYC).", "r²SCAN single point with band energies, 2 runs (9 atoms, 360 k-points): 10 s (bands at 126 k-points) and 17 s (bands at 320 k-points) on 16 vCPUs (AMD EPYC).", "BoltzTraP2, band interpolation and Boltzmann transport, 2 runs (9 atoms, 5 bands): 3 s (48 irreducible k-points) and 4 s (126 irreducible k-points) on 4 vCPUs (Intel Xeon).", "Together these used 8.9 vCPU-minutes."]}}